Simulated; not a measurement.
{"series": "Adsorption of Hacac on metals with adsorbed O, beyond DFT", "what_changes": "the metal, with its usual cover of O", "about": "These values are gathered from the members' own records, and the series may have further members that aren't given here. A pair of members is compared in the methods that have both. The methods disagree on it if two put it in opposite orders, each by more than any stated margin, and it's otherwise too close to tell if one is within that margin. Signs are counted likewise. A percentage is null where the mean size is within the margin. Agreement between methods doesn't show that they're right.", "quantities": [{"quantity": "adsorption energy, in eV", "methods_and_checks": ["Plane-wave PAW DFT, with one adsorbate in a periodic slab's cell. A learned potential proposed the poses, r²SCAN+rVV10 relaxed the best, and the other functionals took its lowest structure, which they relaxed again on metals and left as it was elsewhere, so another form may be lower in them. Each value is for the lowest structure found in which the adsorbate stays whole, counted from the clean slab and the free adsorbate, and is negative for binding. A member that reacted in every start, or in effect in its lowest structure, is missing. Reactions weren't searched for and no barrier was calculated, so a member with no remark on a lower product may be only metastable too. Members can also differ in their cell, as each one's coverage shows, and unlike surfaces in their slab's thickness and in how fully they're ended. The methods beyond DFT are single points on r²SCAN+rVV10's structures. The RPA takes the whole slab and PBEsol's orbitals, and rSE adds renormalised single excitations. A CCSD(T)-corrected value is RPA+rSE's on the slab, or failing that r²SCAN+rVV10's, plus CCSD(T)'s difference from it on a capped cluster."], "members": [{"member": "Mo(110), with half a layer of O in threefold hollows (2×1)", "note": "0.9 per nm²; O bonded to the surface's Mo at 2.25 Å, hydrogen-bonded; the search also met a lower product of a reaction, at -2.79 eV in r²SCAN+rVV10; in r²SCAN+rVV10 its class is unchecked against measurements; in RPA its class is unchecked against measurements", "RPA": -1.01, "r²SCAN+rVV10": -1.28, "rev-vdW-DF2": -1.06, "vdW-DF2": -0.9}, {"member": "Ru(0001), with a quarter layer of O in hcp hollows (2×2)", "note": "1.0 per nm²; O bonded to the surface's Ru at 2.17 Å, hydrogen-bonded; in r²SCAN+rVV10 its class is unchecked against measurements; in RPA its class is unchecked against measurements", "RPA": -1.02, "r²SCAN+rVV10": -1.3, "rev-vdW-DF2": -1.06, "vdW-DF2": -0.94}], "agreement": {"margin": 0.05, "all methods": {"on_each_member's_sign": {"agree": 2, "disagree": 0}, "on_each_pair's_order": {"agree": 0, "disagree": 0, "too_close_to_tell": 1}}, "r²SCAN+rVV10 against RPA": {"on_each_member's_sign": {"agree": 2, "disagree": 0}, "on_each_pair's_order": {"agree": 0, "disagree": 0, "too_close_to_tell": 1}, "mean_difference": -0.275, "mean_absolute_difference_as_percent_of_the_mean_size": 27.1, "mean_absolute_difference_in_changes_between_members_as_percent_of_their_mean_size": null}, "rev-vdW-DF2 against RPA": {"on_each_member's_sign": {"agree": 2, "disagree": 0}, "on_each_pair's_order": {"agree": 0, "disagree": 0, "too_close_to_tell": 1}, "mean_difference": -0.045, "mean_absolute_difference_as_percent_of_the_mean_size": 4.4, "mean_absolute_difference_in_changes_between_members_as_percent_of_their_mean_size": null}, "vdW-DF2 against RPA": {"on_each_member's_sign": {"agree": 2, "disagree": 0}, "on_each_pair's_order": {"agree": 0, "disagree": 0, "too_close_to_tell": 1}, "mean_difference": 0.095, "mean_absolute_difference_as_percent_of_the_mean_size": 9.4, "mean_absolute_difference_in_changes_between_members_as_percent_of_their_mean_size": null}}}]}